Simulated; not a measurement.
{"formula": "RaAgBr3", "space_group": "C2/m", "property": "band gap", "method": {"name": "HSE06, without phonons or spin–orbit coupling, but for the values that name the coupling", "program": "dft", "known_error": "In our tests on 80 compounds of Cu or Ag, HSE06 missed the measured gap by 0.35 eV on average, and was usually too narrow."}, "notes": ["The change that spin–orbit coupling makes to the gap is from HSE06 made self-consistent with it.", "The remaining notes are on the crystal's structure and ground state.", "Nearly all the compounds of Ra from which the hull is built are copies of like elements' compounds, so a missing competing phase is likelier than usual."], "structure": {"cell": {"a": 13.942, "b": 10.005, "c": 4.921, "beta": 91.13}, "sites": [["Ag", "4g", 0, 0.1962, 0], ["Ra", "4i", 0.2636, 0, 0.7681], ["Br", "4i", 0.1044, 0, 0.2618], ["Br", "8j", 0.1414, 0.3058, 0.7304]], "relaxed_in": "r²SCAN+rVV10", "starting_structure": "a guess, made by putting other elements into another crystal's structure, with its cell estimated from like compounds, by learned potentials and a fit to DFT's volumes"}, "values": {"band_gap_eV": 3.86, "gap_type": "direct", "valence_top_at": "Γ", "conduction_bottom_at": "Γ", "least_direct_gap_eV": 3.86, "band_gap_with_spin_orbit_eV": 3.78, "least_direct_gap_with_spin_orbit_eV": 3.78}, "ground_state": {"method": "r²SCAN+rVV10", "program": "dft", "energy_above_hull_meV_per_atom": 61, "band_gap_eV": 3.08, "band_gap_with_spin_orbit_eV": 3.03, "magnetic_order": "none"}, "run_times": {"this_property": ["HSE06 single point, 2 runs (10 atoms): 5 s (12 k-points) and 6 s (16 k-points) on 16 vCPUs (AMD EPYC).", "HSE06+SOC single point (10 atoms, 12 k-points): 2.2 min on 32 vCPUs (Intel Xeon).", "Together these used 73 vCPU-minutes."]}}